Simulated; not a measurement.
{"material": "P4/nmm SrHCl(001) on R-3 CaSnO₃(01-12)", "family": "junctions of semiconductors and insulators", "design": {"substrate": "CaSnO3 R-3", "film": "SrHCl", "fit": 1}, "method": "One abrupt interface between two stoichiometric slabs in vacuum, at 0 K, with the film strained to the substrate. Indices are on the axes of each space group's standard setting. Each crystal was relaxed beforehand in r²SCAN+rVV10 in VASP. The learned potential PET-MAD ranked its faces and endings, and with D3 chose the arrangement, and but for magnetic metals and some other magnets set the film's thinning and inner displacements and each slab's far face, which DFT holds as they are. r²SCAN+rVV10 in our DFT code (PAW, 480 eV, dipole correction) relaxed up to 6 Å on each side of the interface, and the same atoms of each slab alone, for up to three pairs of endings. The values are those of the pair with the highest work of separation less the cost of its two cuts, which is the potential's less what the bare slabs gain in DFT. Band edges are those of the unstrained bulk crystals in HSE06, plus any spin–orbit shift from r²SCAN in VASP, lined up by the atoms' potentials in each slab's middle, and followed to the interface along any field there.", "check_against_measurements": {"summary": "The valence offsets were compared with published measurements on 103 pairs, whatever face was measured, and the conduction offsets on 40, many of them derived from measured gaps. They were 0.91 and 0.93 eV off (root mean square). Half of the valence offsets were within 0.38 eV, but 19 missed by over 1 eV, and the worst by 3.9 eV. Sorted afterwards, those with a face that is said to be made neutral by a partly filled plane, or with a warning of a field, did no better than predicting no change, and those with a gap of over 6 eV were about 1.2 eV off. The work and the dipole are unchecked. About a fifth of the library was added after this comparison: most of its magnets, ordered alloys and semimetals, every crystal of over 24 atoms, and those with Pr, Nd or a noble gas.", "properties": {"valence offset": {"bar": "missed, with a mean error in a change of 0.92 eV, against a bar of 0.35 and 1.76 for predicting no change", "least_change_taken_as_resolved": "0.95 eV"}, "conduction offset": {"bar": "missed, with a mean error in a change of 0.70 eV, against a bar of 0.35 and 1.42 for predicting no change", "least_change_taken_as_resolved": "0.95 eV"}}}, "known_limit": "Our DFT code often warns that a k-mesh, which is shifted off Γ, lacks the crystal's symmetry. For 107 bulk crystals with that warning, the HSE06 gaps were within 0.1 eV of VASP's. Its effect on the slabs is untested.", "warnings": ["Nothing tests how far the two crystals would react in time, or whether this interface could be grown. Other faces, endings or oxygen contents can give very different values."], "substrate": {"formula": "CaSnO3", "space_group": "R-3", "lattice_lengths_A": [5.504, 5.504, 15.254], "face": "(01-12)", "cells_in_the_ending": 1, "outer_planes_before_relaxing": "O₂, CaSn at 0.5 Å, O₂ at 1.3 Å, CaSnO at 2.2 Å", "on_the_relaxed_bare_face": "each element's outermost atom lies at a depth of 0.0 Å for O, 0.3 Å for Ca and 0.7 Å for Sn", "hse06_gap_eV": 4.8, "r2scan_rvv10_gap_without_spin_orbit_coupling_eV": 3.74, "spin_orbit_coupling_included": true, "bare_ionisation_energy_eV": 7.04, "bare_electron_affinity_eV": 2.23}, "film": {"formula": "SrHCl", "space_group": "P4/nmm", "lattice_lengths_A": [4.085, 4.085, 6.942], "face": "(001)", "cells_in_the_ending": 1, "outer_planes_before_relaxing": "Cl, Sr at 1.0 Å, H₂ at 2.4 Å", "on_the_relaxed_bare_face": "each element's outermost atom lies at a depth of 0.0 Å for Cl, 1.1 Å for Sr and 2.6 Å for H", "note": "The lattice lengths are the unstrained crystal's, and the bare levels the strained film's.", "hse06_gap_eV": 5.04, "r2scan_rvv10_gap_without_spin_orbit_coupling_eV": 4.34, "spin_orbit_coupling_included": true, "bare_ionisation_energy_eV": 6.96, "bare_electron_affinity_eV": 1.92}, "fit": "2 cells of SrHCl(001) on 1 of CaSnO₃(01-12), with [1-10] along [2-1-10], in 33.0 Å² and 86 atoms; the film is strained by +3.8% and −4.7% in the plane and +1.0% along its normal", "values": {"valence_offset_eV": 0.98, "conduction_offset_eV": 1.22, "work_of_separation_J_per_m2": 0.71, "shortest_distance_across_A": 2.65, "interface_dipole_eV": 0.9, "alignment": "staggered (type II), with the lower conduction edge in CaSnO₃ and the higher valence edge in SrHCl"}, "standard_errors": {}, "definitions": {"valence_offset_eV": "The film's valence edge less the substrate's.", "conduction_offset_eV": "The film's conduction edge less the substrate's.", "work_of_separation_J_per_m2": "The energy to part the interface into two relaxed slabs, with the film still strained.", "shortest_distance_across_A": "The shortest distance between an atom of the substrate and one of the film.", "interface_dipole_eV": "How far joining raises the film's levels against the substrate's, from where a common vacuum level puts them."}, "search": ["the learned potential PET-MAD, with D3's dispersion, relaxed 32 placings, and has a work of separation of 0.80 J/m² for this one", "CaSnO₃ ends, before relaxing and in one cell of its face, in O₂, CaSn at 0.5 Å, O₂ at 1.3 Å, CaSnO at 2.2 Å", "SrHCl ends, before relaxing and in one cell of its face, in Cl, Sr at 1.0 Å, H₂ at 2.4 Å"], "other_endings": [], "bonding": "shortest distance across 2.65 Å (Cl–Ca, the film's atom first); contacts within 1.17 times their covalent radii and 0.7 Å of both atoms' shortest: Cl–Ca 3.0 per nm² at 2.65 Å, Cl–Sn 3.0 per nm² at 2.67 Å, Sr–O 3.0 per nm² at 2.72 Å", "structure": {"cell_A": [[5.504, 0.0, 0.0], [0.0, 5.996, 0.0], [0.0, 0.0, 53.76]], "symbols": "O O Ca Sn O O Sn Ca O O O O Ca Sn O O Sn Ca O O O O Ca Sn O O Sn Ca O O O O Ca Sn O O Sn Ca O O O O Ca Sn O O Sn Ca O O Cl Sr H H Sr Cl Cl Sr H H Sr Cl Cl Sr H H Sr Cl Cl Sr H H Sr Cl Cl Sr H H Sr Cl Cl Sr H H Sr Cl", "substrate_atoms": 50, "positions_from_the_learned_potential_A": [[0.62, 4.53, 7.08], [1.69, 1.42, 7.36], [2.6, 3.56, 7.36], [0.04, 0.31, 7.73], [4.34, 1.91, 8.16], [3.8, 5.29, 8.42], [2.73, 0.9, 9.11], [5.46, 3.63, 9.23], [0.95, 5.94, 9.54], [2.1, 2.86, 9.66], [3.43, 0.98, 11.05], [4.55, 3.86, 11.33], [5.48, 0.1, 11.54], [2.75, 2.9, 11.61], [1.63, 4.47, 12.31], [1.12, 1.83, 12.49], [0.0, 3.41, 13.17], [2.75, 0.2, 13.31], [3.71, 2.45, 13.46], [4.84, 5.35, 13.72], [0.67, 3.48, 15.11], [1.79, 0.39, 15.37], [2.75, 2.63, 15.53], [5.5, 5.42, 15.67], [4.38, 1.0, 16.35], [3.88, 4.36, 16.53], [2.75, 5.94, 17.21], [0.0, 2.73, 17.35], [0.96, 4.97, 17.51], [2.09, 1.88, 17.76], [3.42, 0.01, 19.16], [4.54, 2.91, 19.42], [0.0, 5.16, 19.57], [2.75, 1.95, 19.71], [1.63, 3.52, 20.39], [1.12, 0.89, 20.57], [0.0, 2.46, 21.24], [2.75, 5.25, 21.36], [3.72, 1.49, 21.55], [4.81, 4.38, 21.82], [0.68, 2.52, 23.19], [1.73, 5.48, 23.42], [2.81, 1.69, 23.6], [5.47, 4.45, 23.76], [4.38, 0.05, 24.43], [3.84, 3.43, 24.64], [2.67, 5.02, 25.21], [0.18, 1.73, 25.33], [0.92, 4.0, 25.58], [2.23, 0.81, 25.99], [2.83, 1.2, 46.68], [0.07, 1.2, 45.53], [4.2, 2.69, 44.12], [4.19, 5.69, 44.13], [2.82, 1.19, 42.72], [0.07, 1.19, 41.64], [2.82, 1.19, 39.58], [0.07, 1.19, 38.52], [4.2, 2.69, 37.1], [4.2, 5.69, 37.1], [2.82, 1.19, 35.69], [0.07, 1.19, 34.62], [2.82, 1.19, 32.56], [0.05, 1.2, 31.43], [4.2, 2.73, 30.12], [4.19, 5.67, 30.1], [2.7, 1.15, 28.53], [5.4, 1.23, 27.93], [0.07, 4.2, 46.68], [2.83, 4.19, 45.53], [1.45, 5.69, 44.12], [1.44, 2.69, 44.13], [0.07, 4.19, 42.72], [2.82, 4.19, 41.64], [0.07, 4.19, 39.58], [2.82, 4.19, 38.52], [1.44, 5.69, 37.1], [1.44, 2.69, 37.1], [0.07, 4.19, 35.69], [2.82, 4.19, 34.62], [0.07, 4.19, 32.56], [2.84, 4.19, 31.47], [1.45, 5.68, 30.07], [1.46, 2.7, 30.07], [0.14, 4.2, 28.69], [2.98, 4.14, 27.76]], "relaxed_positions_A": [[0.62, 4.53, 7.08], [1.69, 1.42, 7.36], [2.6, 3.56, 7.36], [0.04, 0.31, 7.73], [4.34, 1.91, 8.16], [3.8, 5.29, 8.42], [2.73, 0.9, 9.11], [5.46, 3.63, 9.23], [0.95, 5.94, 9.54], [2.1, 2.86, 9.66], [3.43, 0.98, 11.05], [4.55, 3.86, 11.33], [5.48, 0.1, 11.54], [2.75, 2.9, 11.61], [1.63, 4.47, 12.31], [1.12, 1.83, 12.49], [0.0, 3.41, 13.17], [2.75, 0.2, 13.31], [3.71, 2.45, 13.46], [4.84, 5.35, 13.72], [0.67, 3.48, 15.11], [1.79, 0.39, 15.37], [2.75, 2.63, 15.53], [5.5, 5.42, 15.67], [4.38, 1.0, 16.35], [3.88, 4.36, 16.53], [2.75, 5.94, 17.21], [0.0, 2.73, 17.35], [0.96, 4.97, 17.51], [2.09, 1.88, 17.76], [3.42, 0.01, 19.16], [4.54, 2.91, 19.42], [0.0, 5.16, 19.57], [2.75, 1.95, 19.71], [1.63, 3.52, 20.39], [1.12, 0.89, 20.57], [0.0, 2.46, 21.25], [2.75, 5.25, 21.38], [3.72, 1.5, 21.54], [4.82, 4.39, 21.81], [0.68, 2.53, 23.19], [1.74, 5.47, 23.41], [2.81, 1.7, 23.62], [5.47, 4.47, 23.76], [4.39, 0.07, 24.42], [3.83, 3.45, 24.62], [2.67, 5.03, 25.21], [0.16, 1.76, 25.35], [0.92, 4.01, 25.56], [2.22, 0.84, 25.94], [2.81, 1.21, 46.69], [0.06, 1.21, 45.54], [4.19, 2.7, 44.14], [4.18, 5.7, 44.14], [2.81, 1.2, 42.73], [0.06, 1.2, 41.65], [2.81, 1.2, 39.59], [0.06, 1.2, 38.53], [4.18, 2.7, 37.12], [4.18, 5.7, 37.12], [2.81, 1.2, 35.7], [0.06, 1.2, 34.64], [2.81, 1.2, 32.58], [0.04, 1.21, 31.5], [4.17, 2.73, 30.13], [4.17, 5.68, 30.12], [2.71, 1.17, 28.6], [5.42, 1.21, 27.93], [0.06, 4.21, 46.69], [2.81, 4.2, 45.54], [1.44, 5.7, 44.14], [1.43, 2.7, 44.14], [0.06, 4.2, 42.73], [2.81, 4.2, 41.65], [0.06, 4.2, 39.59], [2.81, 4.2, 38.53], [1.43, 5.7, 37.12], [1.43, 2.7, 37.12], [0.06, 4.2, 35.7], [2.81, 4.2, 34.64], [0.06, 4.2, 32.58], [2.82, 4.2, 31.54], [1.45, 5.69, 30.11], [1.46, 2.71, 30.1], [0.12, 4.2, 28.76], [2.97, 4.17, 27.73]], "largest_force_eV_per_A": 0.019}, "run_times": ["structure search with the learned potential PET-MAD and D3 (86 atoms): 130 s on 16 vCPUs (AMD EPYC).", "r²SCAN+rVV10 potentials and edges of a bulk crystal in our DFT code, 2 runs (6 to 10 atoms): 6 s each on 16 vCPUs (AMD EPYC).", "HSE06 band edges of a bulk crystal in our DFT code, 2 runs (6 to 10 atoms): 14 to 25 s each on 16 vCPUs (Intel Xeon).", "r²SCAN+rVV10 relaxation of a slab in our DFT code, 3 runs (36 to 86 atoms): 20 to 305 s each on 16 vCPUs (AMD EPYC).", "r²SCAN+rVV10 single point of a slab in our DFT code, 3 runs (36 to 86 atoms): 26 to 71 s each on 16 vCPUs (AMD EPYC, Intel Xeon)."]}